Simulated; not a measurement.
{"property": "energy of slip along a plane", "host": "SnO2", "host_structure": "rutile-type", "slip": "slip by [1 0 -1] on (1 0 1)", "series": ["The slip by [1 0 -1] on (1 0 1) in rutile-type crystals", "Slip in rutile-type SnO2"], "definition": "It's the generalised stacking-fault energy: the excess over the perfect crystal, for each unit of area, as the crystal above a plane slips on that below. Its highest value is the unstable fault energy, and isn't a dislocation's Peierls barrier. On the straight path the atoms and the cell relax only along the normal. On the free path they also relax sideways, at right angles to the vector. No atom relaxes along the vector, and the plane keeps its smallest cell, so a lower route may exist. This slip was chosen for its wide gap and short vector, and needn't be one that the crystal uses. Where the plane has unlike gaps between its layers of atoms, the curve is for one of them, which the structure shows.", "method": "r²SCAN, with plane waves and PAW, in a leaning periodic cell of 48 atoms with no vacuum, and one slip plane in its 21 Å. The learned potential PET-MAD mapped 187 shifts, up to 2.0 Å to either side of the straight path, in each of 2 gaps between atomic planes, and chose the gap. Its lowest route gave the free path's starts. The plane waves faded out smoothly about a cutoff of 540 eV, with Gaussian smearing of 0.05 eV, and energies are taken to zero width. It was relaxed on 6×5×1 k-points, and its energy is on 10×8×1. The DFT code's search for lower electronic states ran on each final structure, and included magnetic ones. HSE06, PBEsol and LDA repeated the highest points as single points on r²SCAN's structures, at 510, 510 and 510 eV. The structures were scaled by 1.002 for PBEsol and 0.994 for LDA, which brings the pure host to that functional's own volume. HSE06 took the coarser mesh, and its energies add r²SCAN's change from that to the finer one. There is no spin–orbit coupling, and no vibration or temperature. Neighbours are listed out to 2.51 Å, or to 1.22 times the nearest one's distance if that is more.", "known_errors": "The energy of slip hasn't been checked against measurements. Cells half as long again moved six curves' tops by 0.3% on average. A search on a wider grid, with about four times the points, found no lower unbroken path for any of 20 curves drawn at random.", "geometry_r2SCAN": {"vector_in_the_printed_cells_ang": [0.0, 5.736, 0.0], "its_length_ang": 5.736, "gap_between_the_atomic_planes_ang": 1.031}, "straight_path": {"highest_energy_mJ_per_m2": {"r2SCAN": 3390, "HSE06": 3527, "PBEsol": 3082, "LDA": 3267}, "agreement": "The methods agree on the sign. They span 445, or 13% of their mean size.", "its_share_of_the_vector": 0.31, "steepest_slope_r2SCAN_GPa": 33.5, "curve_r2SCAN": {"share_of_the_vector": [0.062, 0.125, 0.188, 0.25, 0.312, 0.375, 0.438, 0.5, 0.562, 0.625, 0.688, 0.75, 0.812, 0.875, 0.938], "energy_mJ_per_m2": [309, 1187, 2354, 3156, 3390, 3232, 2723, 2099, 1770, 1960, 2427, 2578, 2111, 1145, 307], "restoring_stress_GPa": [17.06, 30.84, 30.54, 13.54, 0.64, -9.55, -17.71, -14.98, -2.22, 11.82, 10.88, -3.68, -22.18, -28.14, -16.82], "expansion_along_the_normal_ang": [0.04, 0.1, 0.22, 0.41, 0.52, 0.42, 0.24, 0.1, 0.0, -0.04, 0.04, 0.09, 0.02, -0.04, -0.03], "gap_on_the_mesh_eV": [2.01, 1.42, 0.79, 0.71, 0.78, 0.8, 0.89, 1.1, 1.23, 1.14, 1.05, 1.15, 1.49, 1.8, 2.08], "shortest_distance_across_the_plane_ang": ["O–Sn 2.09", "Sn–O 2.17", "O–Sn 2.39", "Sn–O 2.73", "O–O 2.84", "O–Sn 2.77", "Sn–O 2.51", "O–Sn 2.34", "O–O 2.26", "O–O 2.16", "O–O 2.16", "O–O 2.20", "O–O 2.20", "O–Sn 2.20", "O–Sn 2.10"]}, "at_the_highest_point_r2SCAN": {"on_the_coarser_mesh_mJ_per_m2": 3390, "nearest_inequivalent_atoms": [{"element": "O", "height_ang": -5.05, "neighbours_ang": "1 Sn at 2.057, 1 Sn at 2.064, 1 Sn at 2.070", "bader_charge_e": -1.31}, {"element": "Sn", "height_ang": -4.24, "neighbours_ang": "2 O at 2.056, 2 O at 2.063, 1 O at 2.068, 1 O at 2.086", "bader_charge_e": 2.62}, {"element": "O", "height_ang": -3.44, "neighbours_ang": "1 Sn at 2.056, 1 Sn at 2.062, 1 Sn at 2.076", "bader_charge_e": -1.32}, {"element": "O", "height_ang": -2.38, "neighbours_ang": "1 Sn at 2.051, 1 Sn at 2.058, 1 Sn at 2.086", "bader_charge_e": -1.28}, {"element": "Sn", "height_ang": -1.59, "neighbours_ang": "1 O at 2.051, 1 O at 2.058, 2 O at 2.075, 1 O at 2.080", "bader_charge_e": 2.47}, {"element": "O", "height_ang": -0.74, "neighbours_ang": "1 Sn at 2.073, 1 Sn at 2.080", "bader_charge_e": -1.19}], "cell_ang": [[4.759, 0.0, 0.0], [0.0, 5.736, 0.0], [0.0, -1.027, 21.766]], "atoms_ang": ["O 1.456 2.741 0.257", "O 0.924 5.609 0.257", "Sn 0.000 3.949 1.069", "Sn 2.380 1.082 1.069", "O 3.303 5.158 1.881", "O 3.836 2.290 1.881", "O 1.456 0.955 2.914", "O 0.924 3.823 2.914", "Sn 0.000 2.163 3.725", "Sn 2.380 5.031 3.725", "O 3.303 3.371 4.535", "O 3.836 0.503 4.535", "O 1.456 4.904 5.573", "O 0.924 2.036 5.573", "Sn 0.000 0.377 6.381", "Sn 2.380 3.245 6.381", "O 3.303 1.585 7.185", "O 3.836 4.453 7.185", "O 1.456 3.118 8.248", "O 0.924 0.250 8.248", "Sn 0.000 4.326 9.039", "Sn 2.380 1.458 9.039", "O 3.303 -0.201 9.887", "O 3.836 2.666 9.887", "O 1.456 3.124 11.362", "O 0.924 0.256 11.362", "Sn 0.000 4.332 12.209", "Sn 2.380 1.464 12.209", "O 3.303 -0.195 13.001", "O 3.836 2.673 13.001", "O 1.456 1.338 14.064", "O 0.924 4.206 14.064", "Sn 0.000 2.546 14.867", "Sn 2.380 -0.322 14.867", "O 3.303 3.754 15.675", "O 3.836 0.886 15.675", "O 1.456 -0.449 16.713", "O 0.924 2.419 16.713", "Sn 0.000 0.760 17.523", "Sn 2.380 3.627 17.523", "O 3.303 1.968 18.335", "O 3.836 4.836 18.335", "O 1.456 3.501 19.367", "O 0.924 0.633 19.367", "Sn 0.000 4.709 20.179", "Sn 2.380 1.841 20.179", "O 3.303 0.182 20.991", "O 3.836 3.049 20.991"]}}, "free_path": {"highest_energy_mJ_per_m2": {"r2SCAN": 3163, "HSE06": 3206, "PBEsol": 2899, "LDA": 3127}, "agreement": "The methods agree on the sign. They span 307, or 10% of their mean size.", "its_share_of_the_vector": 0.31, "curve_r2SCAN": {"share_of_the_vector": [0.062, 0.125, 0.188, 0.25, 0.312, 0.375, 0.438, 0.5, 0.562, 0.625, 0.688, 0.75, 0.812, 0.875, 0.938], "energy_mJ_per_m2": [248, 976, 2064, 2952, 3163, 2773, 1902, 1230, 892, 999, 1486, 1853, 1564, 852, 234], "restoring_stress_GPa": [13.84, 26.29, 32.48, 12.92, 1.29, -25.9, -22.12, -14.72, -3.56, 9.43, 15.32, 1.96, -16.55, -20.54, -12.66], "expansion_along_the_normal_ang": [0.04, 0.11, 0.2, 0.5, 0.74, 0.28, 0.22, 0.12, 0.03, -0.05, -0.08, -0.07, -0.06, -0.05, -0.03], "move_to_the_side_ang": [0.0, 0.0, 0.0, 0.0, 0.0, 0.0, 0.0, 0.0, 0.0, 0.0, 0.0, 0.0, 0.0, 0.0, 0.0], "gap_on_the_mesh_eV": [2.1, 1.82, 1.37, 1.08, 1.08, 0.98, 1.62, 1.87, 2.0, 1.87, 1.46, 1.32, 1.53, 1.85, 2.09], "shortest_distance_across_the_plane_ang": ["Sn–O 2.08", "Sn–O 2.14", "Sn–O 2.29", "O–O 2.79", "O–O 2.95", "Sn–O 2.18", "Sn–O 2.14", "Sn–O 2.11", "O–Sn 2.10", "Sn–O 2.13", "Sn–O 2.21", "O–O 2.38", "Sn–O 2.29", "O–Sn 2.16", "Sn–O 2.09"]}, "at_the_highest_point_r2SCAN": {"on_the_coarser_mesh_mJ_per_m2": 3163, "nearest_inequivalent_atoms": [{"element": "O", "height_ang": -5.17, "neighbours_ang": "1 Sn at 2.044, 1 Sn at 2.056, 1 Sn at 2.070", "bader_charge_e": -1.31}, {"element": "Sn", "height_ang": -4.35, "neighbours_ang": "1 O at 2.044, 3 O at 2.057, 1 O at 2.077, 1 O at 2.099", "bader_charge_e": 2.62}, {"element": "O", "height_ang": -3.59, "neighbours_ang": "1 Sn at 2.036, 2 Sn at 2.058", "bader_charge_e": -1.32}, {"element": "O", "height_ang": -2.46, "neighbours_ang": "2 Sn at 2.101, 1 Sn at 2.124", "bader_charge_e": -1.27}, {"element": "Sn", "height_ang": -1.72, "neighbours_ang": "1 O at 2.017, 1 O at 2.027, 1 O at 2.036, 1 O at 2.103, 1 O at 2.124", "bader_charge_e": 2.48}, {"element": "O", "height_ang": -0.84, "neighbours_ang": "1 Sn at 2.017, 1 Sn at 2.027", "bader_charge_e": -1.2}], "cell_ang": [[4.759, 0.0, 0.0], [0.0, 5.736, 0.0], [0.002, -1.027, 21.987]], "atoms_ang": ["O 1.453 2.741 0.152", "O 0.920 5.609 0.152", "Sn -0.001 3.949 0.965", "Sn 2.374 1.082 0.965", "O 3.301 5.158 1.774", "O 3.832 2.290 1.774", "O 1.454 0.955 2.811", "O 0.919 3.823 2.811", "Sn -0.011 2.163 3.619", "Sn 2.385 5.031 3.619", "O 3.293 3.371 4.435", "O 3.840 0.503 4.435", "O 1.454 4.904 5.464", "O 0.920 2.036 5.464", "Sn 0.022 0.377 6.282", "Sn 2.351 3.245 6.282", "O 3.301 1.585 7.044", "O 3.831 4.453 7.044", "O 1.448 3.118 8.172", "O 0.925 0.250 8.172", "Sn -0.133 4.326 8.914", "Sn 2.506 1.458 8.914", "O 3.251 -0.201 9.785", "O 3.881 2.666 9.785", "O 1.503 3.124 11.475", "O 0.874 0.256 11.474", "Sn 0.128 4.332 12.346", "Sn 2.248 1.464 12.346", "O 3.307 -0.195 13.088", "O 3.829 2.673 13.088", "O 1.453 1.338 14.216", "O 0.923 4.206 14.216", "Sn -0.027 2.546 14.978", "Sn 2.404 -0.322 14.978", "O 3.301 3.754 15.796", "O 3.835 0.886 15.796", "O 1.462 -0.449 16.825", "O 0.915 2.419 16.825", "Sn 0.007 0.760 17.641", "Sn 2.370 3.627 17.641", "O 3.301 1.968 18.449", "O 3.835 4.836 18.449", "O 1.454 3.501 19.486", "O 0.923 0.633 19.486", "Sn -0.004 4.709 20.295", "Sn 2.381 1.841 20.295", "O 3.302 0.182 21.108", "O 3.835 3.049 21.108"]}}, "perfect_crystal_r2SCAN": {"space_group": "P4_2/mnm (136)", "unstrained_cell_to_which_the_indices_refer": {"a_ang": 4.759, "b_ang": 4.759, "c_ang": 3.201, "alpha": 90.0, "beta": 90.0, "gamma": 90.0}, "bulk_modulus_at_fixed_shape_and_sites_GPa": 216, "unstrained_gap_eV": 1.78, "atoms": [{"element": "O", "neighbours_ang": "1 Sn at 2.059, 2 Sn at 2.066", "bader_charge_e": -1.31}, {"element": "Sn", "neighbours_ang": "2 O at 2.059, 4 O at 2.066", "bader_charge_e": 2.63}]}, "run_times": ["r²SCAN relaxation of the perfect crystal, in the DFT code (6 atoms): 17 s on 8 vCPUs (AMD EPYC).", "a search of paths of slip on the learned potential PET-MAD (30 atoms): 159 s on 16 vCPUs (AMD EPYC).", "r²SCAN single points of the perfect crystal, in the DFT code (48 atoms): 107 s on 8 vCPUs (AMD EPYC).", "r²SCAN relaxations and single points along a slip, in the DFT code, 30 runs (48 atoms): 125 to 716 s each on 16 vCPUs (AMD EPYC, Intel Xeon).", "HSE06 single points on r²SCAN's structures, in the DFT code (48 atoms): 1,631 s on 16 vCPUs (Intel Xeon).", "PBEsol search for the perfect crystal's volume, in the DFT code (6 atoms): 7 s on 8 vCPUs (AMD EPYC).", "PBEsol single points on r²SCAN's structures, in the DFT code (48 atoms): 146 s on 16 vCPUs (AMD EPYC).", "LDA search for the perfect crystal's volume, in the DFT code (6 atoms): 7 s on 8 vCPUs (AMD EPYC).", "LDA single points on r²SCAN's structures, in the DFT code (48 atoms): 139 s on 16 vCPUs (AMD EPYC)."]}